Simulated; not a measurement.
{"formula": "MgTa2(P2O7)3", "space_group": "P2_1/c", "property": "effective masses", "method": {"name": "r²SCAN without spin–orbit coupling or phonons, as the bare bands' conductivity masses, averaged over each edge's carriers at 300 K", "program": "The DFT code and BoltzTraP2 26.3.1"}, "notes": ["A carrier's mass is the harmonic mean over directions.", "The distance to the next band is the least at one k-point, among the states within 0.1 eV of the edge.", "Spin–orbit coupling on its heavy atoms can change the masses markedly.", "Coordinates of k are in the reciprocal axes of the conventional cell.", "The remaining notes are on the crystal's structure and ground state.", "In a wide-gap oxide of Ti, V, Nb, Ta, Mo or W, the gap in r²SCAN is typically 0 to 15% below the measured edge of absorption, by our tests.", "With spin–orbit coupling a gap in r²SCAN is usually too narrow, so it needn't be nearer the real one than the gap without."], "caution": "Some of these results are doubtful; see the notes after them.", "structure": {"cell": {"a": 6.541, "b": 7.945, "c": 16.662, "beta": 112.23}, "sites": [["Mg", "2a", 0, 0, 0], ["Ta", "4e", 0.2964, 0.0217, 0.3333], ["P", "4e", 0.1782, 0.6036, 0.3384], ["P", "4e", 0.2053, 0.1165, 0.5181], ["P", "4e", 0.4479, 0.6076, 0.6649], ["O", "2c", 0, 0, 0.5], ["O", "4e", -0.0048, 0.0756, 0.2544], ["O", "4e", 0.135, 0.5056, 0.405], ["O", "4e", 0.168, 0.2155, 0.0466], ["O", "4e", 0.2025, 0.7048, 0.8542], ["O", "4e", 0.2403, 0.1117, 0.4316], ["O", "4e", 0.2705, 0.6317, 0.5795], ["O", "4e", 0.3653, 0.5753, 0.7386], ["O", "4e", 0.3882, 0.2441, 0.3072], ["O", "4e", 0.4062, 0.5554, 0.3305], ["O", "4e", 0.3989, 0.0232, 0.5866]], "relaxed_in": "r²SCAN", "starting_structure": "a guess, made by putting other elements into another crystal's structure, and relaxing or resizing it with learned potentials"}, "values": {"electron_mass_mₑ": 6.8, "electron_masses_by_direction_mₑ": {"along b": 3.5, "at 12° from the normal to the ab plane": 8.2, "at 12° from a": 32}, "electron_density_of_states_mass_mₑ": 6.3, "effective_density_of_conduction_states_at_300_K_per_cm3": 3.9e+20, "conduction_bottom_at": "Γ", "distance_to_the_next_conduction_band_eV": 0.0, "hole_mass_mₑ": 7.2, "hole_masses_by_direction_mₑ": {"at 4° from the normal to the bc plane": 4.7, "at 4° from c": 5.5, "along b": 46}, "hole_density_of_states_mass_mₑ": 11, "effective_density_of_valence_states_at_300_K_per_cm3": 8.9e+20, "valence_top_at": "zone-boundary point k = (0.5, 0.5, −0.5)", "distance_to_the_next_valence_band_eV": 0.0}, "ground_state": {"method": "r²SCAN", "program": "dft", "energy_above_hull_meV_per_atom": 0, "magnetic_order": "none"}, "notes_on_the_results": {"notes": ["Two bands meet at the valence top, to within 5 meV.", "The remaining notes are on the crystal's structure and ground state.", "The ground state's band edges weren't searched for again with spin–orbit coupling, so its gap with that may be too wide."], "on_the_method": {"known_error": "We have no test on bands as narrow as its electrons' and holes', whose masses depend strongly on the functional, and whose real carriers often hop as small polarons."}}, "run_times": {"this_property": ["r²SCAN single point with band energies, 6 runs (60 atoms, 12 k-points): from 12 s (bands at 1 k-point) to 2.3 min (bands at 320 k-points) on 16 vCPUs (AMD EPYC), summing to 8.4 min.", "BoltzTraP2, band interpolation and Boltzmann transport (60 atoms, 22 bands, 337 irreducible k-points): 5 s on 4 vCPUs (Intel Xeon).", "Together these used 2.3 vCPU-hours."]}}